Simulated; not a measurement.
{"series": "Pairs of B on a site of Si with a defect on a site of Si in silicon, at the charge +1", "what_changes": "the partner", "about": "These values are gathered from the members' own records, and the series may have further members that aren't given here. A pair of members is compared in the methods that have both. The methods disagree on it if two put it in opposite orders, each by more than any stated margin, and it's otherwise too close to tell if one is within that margin. Signs are counted likewise. A percentage is null where the mean size is within the margin. Agreement between methods doesn't show that they're right.", "quantities": [{"quantity": "the relaxation volume with the Fermi level tied to the conduction band's edge, in Å³", "methods_and_checks": ["Plane-wave PAW DFT, from supercells' stresses, with each method on its own lattice. Against measurements, and as a share of their mean size, HSE06 missed the volumes of 12 dopants in Si, Ge, GaAs and diamond by 20% on average, the pressure shifts of 16 levels in Si, Ge, GaAs and InP by 19%, and the traceless dipoles of 6 defects in Si and diamond by 26%, with every clear sign right. Most of those levels' shifts are largely the band's own. No other host was checked, and so no oxide or nitride."], "members": [{"member": "Au on a site of Si", "HSE06": -17.4, "DD-r²SCAN": -17.3, "r²SCAN": -17.5}, {"member": "Pt on a site of Si", "HSE06": -22.1, "DD-r²SCAN": -21.7, "r²SCAN": -21.8}, {"member": "S on a site of Si", "HSE06": -14.4, "DD-r²SCAN": -14.0, "r²SCAN": -14.1}, {"member": "Se on a site of Si", "HSE06": -14.1, "DD-r²SCAN": -13.0, "r²SCAN": -12.8}, {"member": "Te on a site of Si", "HSE06": -6.8, "DD-r²SCAN": -6.1, "r²SCAN": -6.0}, {"member": "a vacancy of Si", "HSE06": -19.6, "DD-r²SCAN": -19.3, "r²SCAN": -19.7}], "agreement": {"margin": 0.7, "all methods": {"on_each_member's_sign": {"agree": 6, "disagree": 0}, "on_each_pair's_order": {"agree": 14, "disagree": 0, "too_close_to_tell": 1}}, "DD-r²SCAN against HSE06": {"on_each_member's_sign": {"agree": 6, "disagree": 0}, "on_each_pair's_order": {"agree": 14, "disagree": 0, "too_close_to_tell": 1}, "mean_difference": 0.5, "mean_absolute_difference_as_percent_of_the_mean_size": 3.2, "mean_absolute_difference_in_changes_between_members_as_percent_of_their_mean_size": 6.5}, "r²SCAN against HSE06": {"on_each_member's_sign": {"agree": 6, "disagree": 0}, "on_each_pair's_order": {"agree": 14, "disagree": 0, "too_close_to_tell": 1}, "mean_difference": 0.417, "mean_absolute_difference_as_percent_of_the_mean_size": 3.1, "mean_absolute_difference_in_changes_between_members_as_percent_of_their_mean_size": 10.1}}}]}